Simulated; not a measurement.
{"property": "local vibrational modes of a defect", "host": "zinc-blende InP", "formula": "InP", "defect": "Be on a site of In paired with O on a site of P", "symbol": "Be_In–O_P", "charge": "+2", "space_group_of_the_host": "F-43m", "series": ["Local modes of O on a site of P paired with another defect, in zinc-blende InP", "Local modes of Be_In–O_P in zinc-blende InP, by charge", "Local modes of Be_In–O_P(+2) across hosts"], "method": "Every value is calculated by DFT, and not measured, in the plane-wave PAW program VASP 6.6.1, and is in the meta-GGA r²SCAN unless it's under another method's name. The cell has 64 sites, on the lattice of r²SCAN in our DFT code, with a shifted 2×2×2 k-mesh, a cutoff of 500 eV and the PAW files Be, In_d, O_GW_new and P_GW. Its charge has a uniform background, and its forces no correction for that. Each run began with a rough one in PBEsol, from neutral atoms, whose mismatch in charge can set off a BRMIX warning there. The form and spin that it starts from were the lowest at this charge in HSE06, in a search of many sites, shapes and spins in our DFT code, on an earlier build, in which this charge is stable for some Fermi levels. That leaves out states whose carrier spreads into the host's bands. Such a search misses a lower form in about 4% of cases. r²SCAN relaxed that start, and moved each light atom (O#2 and Be#1) by ±0.02 Å along three axes. The other force constants began as the perfect supercell's in r²SCAN, with guessed springs for new bonds. Those that a local mode needs were then calculated, by further moves along it, until at least 95% of it lay along calculated moves. That analysis is by our own code. To compare methods, r²SCAN, the screened hybrid HSE06 and the GGAs PBEsol and RPBE were each set to relax the defect in a cell of 64 sites with one k-point, and to move it there along the highest of those modes, up to three (only the highest of a degenerate set), allowing for a small change in their shape. All keep that one lattice. Each method's own would change its values. There is no dispersion term, spin–orbit coupling, temperature or zero-point expansion of the lattice.", "lab_check": "For modes of heavier atoms, r²SCAN passed a check against 45 measured lines in semiconductors, with none in an oxide. It found no mode for one. Its harmonic values of the rest were 2.0% off on average and 9% at worst, and its changes between defects in one host were 8% off, with the right sign in 269 of the 270 that were over 3%. HSE06 was about 2% off, and PBEsol and RPBE 3 to 4% too low. Over both H and heavier atoms, 45 isotope shifts were 4.6% off. Most of the measured lines were read in abstracts, reviews and tables, and no mode in a gap of the host's bands was among them.", "known_error": "No larger cell was tried in this host. In silicon, a cell of this size with this k-mesh mostly gave wavenumbers up to 3% lower than one of 216 sites, and another structure for H beside Pt or Ag. Harder PAW files at 950 eV changed 115 defects' modes by 0.5% on average and 7% at most. Moving every atom changed three defects' by at most 0.2%. A mode near a band's edge can count as local in one cell and not in another, and one can be missed if it's weakly localised, above all in a gap, or if it lies mostly on a displaced neighbour. Under 1,000 cm⁻¹ HSE06's values, which come from its forces, are now and then rough. ", "definitions": "A local mode here lies outside the perfect crystal's phonon bands (over 1% above their top, or in a gap and 2.5% clear of them), and has at least 30% of its kinetic energy on the light atoms and their neighbours. The defect's other atoms may have modes of their own, which are given apart, and only where they were calculated and lie over 2% above the bands. The point group is that of the atoms within about 3 Å of the defect, to 0.05 Å. Modes that it makes degenerate are given as one, at their mean, since the cell's shape and its k-points can split them, and can lower the point group too. Wavenumbers are harmonic unless they're called anharmonic, and are for each element's commonest isotope. Whether a mode shows in infrared absorption or Raman scattering isn't calculated. A light atom's force constants and own wavenumbers are with every other atom held, along its three principal axes, and aren't lines of a spectrum. Its quartiles are those of the wavenumbers among which its kinetic energy along that axis is shared once all atoms move. Inside the host's bands these are rough, since they rest mostly on the perfect crystal's force constants, and are no sharp lines. A small v is a vacancy.", "notes": ["In the search this charge was not stable in r²SCAN, so it may not occur in equilibrium.", "In the run with a net spin of 2 μB the energy stopped changing before the density was self-consistent, so that energy is rough."], "structure_in_r²SCAN": {"shape": "One Be lies 0.51 Å from a 4-fold site of In, with 1 O at 1.49 Å and 2 P at 2.16 Å. One O lies between the sites, with 1 Be at 1.49 Å and 1 P at 1.60 Å. A 4-fold site of P is empty, 3.00 Å from the Be and 2.79 Å from the O. Those two atoms are 1.49 Å apart.", "point_group": "Cs", "atoms_Å": {"Be#1": "0.000 0.000 0.000", "O#2": "-1.415 -0.329 0.329", "P#3": "-2.088 -1.358 1.359", "P#4": "0.992 1.490 1.211", "P#5": "0.991 -1.212 -1.490", "In#6": "-3.476 -2.912 -0.097", "In#7": "-3.476 0.097 2.913"}, "largest_force_left_eV/Å": 0.005}, "electrons_in_r²SCAN": {"net_spin_μB": 0, "least_gap_within_one_spin_at_the_k_point_eV": 1.36, "energies_of_other_net_spins_above_it_unrelaxed_with_64_sites_and_one_k_point_eV": {"2 μB": 1.43}}, "top_of_the_host's_phonon_bands_in_r²SCAN": "341 cm⁻¹, from the force constants of a perfect cell of 216 sites. Those lack the long-range field of the longest longitudinal optical waves, which may lie higher, or in a gap. Without that field a gap among the optical bands can also close, and a mode in it then isn't listed.", "local_modes": [{"r²SCAN_wavenumber_cm⁻¹": 1043, "degeneracy": 1, "lies": "206% above the host's phonon bands", "motion": "It's shared by Be#1 and O#2.", "shares_of_its_kinetic_energy": {"O#2": 0.56, "Be#1": 0.38, "P#3": 0.06}, "moves_for_a_longest_of_1": {"Be#1": "0.94 0.24 -0.24", "O#2": "-0.71 -0.41 0.41", "P#3": "0.09 0.14 -0.14"}, "changes_of_bonds_with_those_moves": {"Be#1–O#2": 1.86, "O#2–P#3": -1.03, "Be#1–P#4": -0.47, "Be#1–P#5": -0.47}, "direction_of_O#2's_move": "16° from a ⟨111⟩ direction", "isotopes_in_r²SCAN": [{"change": "¹⁸O in place of ¹⁶O at O#2", "wavenumber_cm⁻¹": 1011, "shift_cm⁻¹": -32.4}], "by_method_with_64_sites_and_one_k_point_cm⁻¹": {"r²SCAN": 1059, "HSE06": 1080, "PBEsol": 1058, "RPBE": 1000}, "methods'_range_as_%_of_their_mean": 7.6}, {"r²SCAN_wavenumber_cm⁻¹": 796, "degeneracy": 1, "lies": "133% above the host's phonon bands", "shares_of_its_kinetic_energy": {"Be#1": 0.41, "P#3": 0.31, "O#2": 0.28}, "moves_for_a_longest_of_1": {"Be#1": "0.94 0.25 -0.25", "O#2": "0.02 0.44 -0.44", "P#3": "-0.21 -0.30 0.30", "P#4": "-0.04 -0.03 -0.02", "P#5": "-0.04 0.02 0.03"}, "changes_of_bonds_with_those_moves": {"Be#1–O#2": 0.79, "O#2–P#3": 1.04, "Be#1–P#4": -0.51, "Be#1–P#5": -0.51}, "direction_of_Be#1's_move": "21° from a ⟨100⟩ direction", "isotopes_in_r²SCAN": [{"change": "¹⁸O in place of ¹⁶O at O#2", "wavenumber_cm⁻¹": 783, "shift_cm⁻¹": -13.2}], "by_method_with_64_sites_and_one_k_point_cm⁻¹": {"r²SCAN": 795, "HSE06": 808, "PBEsol": 781, "RPBE": 773}, "methods'_range_as_%_of_their_mean": 4.4}, {"r²SCAN_wavenumber_cm⁻¹": 568, "degeneracy": 1, "lies": "66% above the host's phonon bands", "motion": "Be#1 moves to and fro between P#4 and P#5, lengthening one distance as it shortens the other: an asymmetric stretch.", "shares_of_its_kinetic_energy": {"Be#1": 0.82, "P#4": 0.09, "P#5": 0.09}, "moves_for_a_longest_of_1": {"Be#1": "0.00 0.71 0.71", "P#4": "-0.06 -0.13 -0.10", "P#5": "0.06 -0.10 -0.13"}, "changes_of_bonds_with_those_moves": {"Be#1–P#4": -1.06, "Be#1–P#5": 1.06}, "direction_of_Be#1's_move": "0° from a ⟨110⟩ direction", "by_method_with_64_sites_and_one_k_point_cm⁻¹": {"r²SCAN": 585, "HSE06": 579, "PBEsol": 577, "RPBE": 599}, "methods'_range_as_%_of_their_mean": 3.8}, {"r²SCAN_wavenumber_cm⁻¹": 389, "degeneracy": 1, "lies": "14% above the host's phonon bands", "shares_of_its_kinetic_energy": {"Be#1": 0.57, "O#2": 0.11, "P#4": 0.1, "P#5": 0.1, "P#3": 0.08}, "moves_for_a_longest_of_1": {"Be#1": "0.20 -0.69 0.69", "O#2": "-0.27 0.14 -0.14", "P#3": "0.18 -0.07 0.05", "P#4": "0.03 0.19 -0.12", "P#5": "0.03 0.12 -0.19"}, "direction_of_Be#1's_move": "12° from a ⟨110⟩ direction", "isotopes_in_r²SCAN": [{"change": "¹⁸O in place of ¹⁶O at O#2", "wavenumber_cm⁻¹": 386, "shift_cm⁻¹": -2.2}]}, {"r²SCAN_wavenumber_cm⁻¹": 365, "degeneracy": 1, "lies": "7% above the host's phonon bands", "shares_of_its_kinetic_energy": {"P#3": 0.53, "Be#1": 0.08, "P#4": 0.07, "P#5": 0.07, "O#2": 0.05, "In#7": 0.03, "In#6": 0.02}, "moves_for_a_longest_of_1": {"Be#1": "-0.43 0.37 -0.40", "O#2": "-0.33 0.20 0.16", "P#3": "0.15 -0.87 -0.46", "P#4": "0.26 0.20 0.16", "P#5": "0.24 -0.19 -0.19", "In#6": "0.07 0.06 0.06", "In#7": "-0.06 0.07 0.08"}, "changes_of_bonds_with_those_moves": {"Be#1–P#4": 0.51, "Be#1–P#5": 0.47}, "isotopes_in_r²SCAN": [{"change": "¹⁸O in place of ¹⁶O at O#2", "wavenumber_cm⁻¹": 365, "shift_cm⁻¹": -0.8}]}, {"r²SCAN_wavenumber_cm⁻¹": 364, "degeneracy": 1, "lies": "7% above the host's phonon bands", "shares_of_its_kinetic_energy": {"P#3": 0.35, "P#4": 0.14, "P#5": 0.13, "Be#1": 0.13, "O#2": 0.07}, "moves_for_a_longest_of_1": {"Be#1": "-0.64 0.56 -0.53", "O#2": "-0.51 -0.11 -0.19", "P#3": "0.19 0.23 0.84", "P#4": "0.39 0.32 0.26", "P#5": "0.37 -0.26 -0.31", "In#6": "-0.05 -0.06 -0.05", "In#7": "0.06 -0.05 -0.05"}, "changes_of_bonds_with_those_moves": {"Be#1–O#2": 0.1, "O#2–P#3": 0.14, "Be#1–P#4": 0.75, "Be#1–P#5": 0.77}, "isotopes_in_r²SCAN": [{"change": "¹⁸O in place of ¹⁶O at O#2", "wavenumber_cm⁻¹": 363, "shift_cm⁻¹": -1.7}]}, {"r²SCAN_wavenumber_cm⁻¹": 254, "degeneracy": 1, "lies": "in the gap between the host's phonon bands, from 179 to 295 cm⁻¹", "shares_of_its_kinetic_energy": {"P#5": 0.29, "P#4": 0.28, "O#2": 0.12, "Be#1": 0.09}, "moves_for_a_longest_of_1": {"Be#1": "0.00 0.71 0.71", "O#2": "0.00 -0.59 -0.59", "P#3": "0.00 -0.10 -0.10", "P#4": "0.26 0.48 0.76", "P#5": "-0.24 0.77 0.49"}, "isotopes_in_r²SCAN": [{"change": "¹⁸O in place of ¹⁶O at O#2", "wavenumber_cm⁻¹": 253, "shift_cm⁻¹": -1.6}]}, {"r²SCAN_wavenumber_cm⁻¹": 214, "degeneracy": 1, "lies": "in the gap between the host's phonon bands, from 179 to 295 cm⁻¹", "shares_of_its_kinetic_energy": {"P#3": 0.23, "O#2": 0.19, "Be#1": 0.1, "In#7": 0.08, "In#6": 0.07, "P#5": 0.07, "P#4": 0.06}, "moves_for_a_longest_of_1": {"Be#1": "-0.93 -0.19 0.19", "O#2": "-0.92 -0.27 0.29", "P#3": "-0.47 -0.46 0.46", "P#4": "-0.31 -0.20 -0.20", "P#5": "-0.32 0.20 0.20", "In#6": "0.15 0.17 0.07", "In#7": "0.15 -0.06 -0.18"}, "isotopes_in_r²SCAN": [{"change": "¹⁸O in place of ¹⁶O at O#2", "wavenumber_cm⁻¹": 212, "shift_cm⁻¹": -2.4}]}], "modes_above_the_bands_on_the_defect's_other_atoms": [{"r²SCAN_wavenumber_cm⁻¹": 358, "atom_with_the_largest_share": "P (28%), 5.0 Å from the nearest light atom, with In at 2.49 Å, In at 2.56 Å, In at 2.57 Å and In at 2.59 Å"}, {"r²SCAN_wavenumber_cm⁻¹": 357, "atom_with_the_largest_share": "P (17%), 5.0 Å from the nearest light atom, with In at 2.49 Å, In at 2.57 Å, In at 2.58 Å and In at 2.59 Å"}, {"r²SCAN_wavenumber_cm⁻¹": 356, "atom_with_the_largest_share": "P (22%), 4.1 Å from the nearest light atom, with In at 2.49 Å, In at 2.56 Å, In at 2.57 Å and In at 2.59 Å"}, {"r²SCAN_wavenumber_cm⁻¹": 353, "atom_with_the_largest_share": "P (24%), 4.6 Å from the nearest light atom, with In at 2.52 Å, In at 2.53 Å, In at 2.54 Å and In at 2.54 Å"}], "light_atoms_in_r²SCAN": [{"atom": "O#2", "neighbours_Å": {"Be#1": 1.49, "P#3": 1.604}, "angle_between_them_°": 133, "principal_axes": [{"axis": "-0.70 -0.51 0.51", "force_constant_eV/Å²": 42.0, "own_wavenumber_cm⁻¹": 845, "quartiles_cm⁻¹": [310, 1040, 1040]}, {"axis": "-0.72 0.49 -0.49", "force_constant_eV/Å²": 7.8, "own_wavenumber_cm⁻¹": 364, "quartiles_cm⁻¹": [160, 180, 370]}, {"axis": "0.00 0.71 0.71", "force_constant_eV/Å²": 2.13, "own_wavenumber_cm⁻¹": 190, "quartiles_cm⁻¹": [150, 170, 180]}]}, {"atom": "Be#1", "neighbours_Å": {"O#2": 1.49, "P#4": 2.161, "P#5": 2.161}, "principal_axes": [{"axis": "-0.94 -0.25 0.25", "force_constant_eV/Å²": 22.6, "own_wavenumber_cm⁻¹": 825, "quartiles_cm⁻¹": [800, 800, 1040]}, {"axis": "0.00 0.71 0.71", "force_constant_eV/Å²": 9.09, "own_wavenumber_cm⁻¹": 524, "quartiles_cm⁻¹": [570, 570, 570]}, {"axis": "-0.35 0.66 -0.66", "force_constant_eV/Å²": 4.19, "own_wavenumber_cm⁻¹": 356, "quartiles_cm⁻¹": [340, 390, 390]}]}], "bonds_by_method_with_64_sites_and_one_k_point_Å": {"Be#1–O#2": {"r²SCAN": 1.487, "HSE06": 1.483, "PBEsol": 1.491, "RPBE": 1.509}}, "host_crystal": {"primitive_cell_Å": ["2.9534 -2.9534 0.0000", "-2.9534 0.0000 -2.9533", "2.9534 2.9534 0.0000"], "supercell_matrices": {"64 sites": [[-2, -4, -2], [-2, 0, 2], [-2, 0, -2]]}}, "run_times": ["r²SCAN relaxation, force constants and local modes, in VASP, in the small cell, on a 2×2×2 k-mesh (64 atoms): 16,361 s on 32 vCPUs (AMD EPYC).", "r²SCAN relaxation and displacements, in VASP, in the small cell (64 atoms): 1,419 s on 16 vCPUs (Intel Xeon).", "HSE06 relaxation and displacements, in VASP, in the small cell (64 atoms): 3,712 s on 32 vCPUs (AMD EPYC).", "PBEsol relaxation and displacements, in VASP, in the small cell (64 atoms): 576 s on 16 vCPUs (Intel Xeon).", "RPBE relaxation and displacements, in VASP, in the small cell (64 atoms): 764 s on 16 vCPUs (Intel Xeon).", "r²SCAN single point at another spin, in VASP, in the small cell (64 atoms): 219 s on 16 vCPUs (Intel Xeon)."]}